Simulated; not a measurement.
{"series": "added HF, on hydroxylated rutile SnO₂(110), with 4.7 terminal OH and 4.7 bridging OH per nm²", "what_changes": "the coverage", "about": "These values are gathered from the members' own records, and the series may have further members that aren't given here. A pair of members is compared in the methods that have both. The methods disagree on it if two put it in opposite orders, each by more than any stated margin, and it's otherwise too close to tell if one is within that margin. Signs are counted likewise. A percentage is null where the mean size is within the margin. Agreement between methods doesn't show that they're right.", "quantities": [{"quantity": "the mean energy of HF(g) → HF(surface, split or whole), in eV", "methods_and_checks": ["r²SCAN+rVV10, on the lowest structures that a search on learned potentials and DFT's relaxations found. A mean or a change counts from the starting surface. RPBE, rev-vdW-DF2 and HSE06 are single points on the r²SCAN+rVV10 structures and lattice, and of those only rev-vdW-DF2 has dispersion. The cell keeps the untreated lattice, so a modified layer can be strained. Energies have no zero-point, thermal or spin–orbit terms, and none is a barrier. These values haven't been checked against measurements."], "members": [{"member": "0.8 per nm², or 1/6 for each (1×1) cell of the unreconstructed face", "note": "The added atoms lie on the surface, and break none of its back bonds. Still whole: 0 of the 1 HF. Formed, and still on the surface: 1 H₂O.", "r²SCAN+rVV10": -0.94, "RPBE": -0.58, "rev-vdW-DF2": -0.79, "HSE06": -0.8}, {"member": "1.6 per nm², or 1/3 for each (1×1) cell of the unreconstructed face", "note": "The added atoms lie on the surface, and break none of its back bonds. Still whole: 0 of the 2 HF. Formed, and still on the surface: 2 H₂O.", "r²SCAN+rVV10": -1.01, "RPBE": -0.67, "rev-vdW-DF2": -0.87, "HSE06": -0.89}, {"member": "3.1 per nm², or 2/3 for each (1×1) cell of the unreconstructed face", "note": "The added atoms lie on the surface, and break none of its back bonds. Still whole: 0 of the 4 HF. Formed, and still on the surface: 4 H₂O.", "r²SCAN+rVV10": -1.06, "RPBE": -0.72, "rev-vdW-DF2": -0.92, "HSE06": -0.93}, {"member": "4.7 per nm², or 1 for each (1×1) cell of the unreconstructed face", "note": "The added atoms lie on the surface, and break none of its back bonds. Still whole: 0 of the 6 HF. Formed, and still on the surface: 6 H₂O.", "r²SCAN+rVV10": -1.1, "RPBE": -0.77, "rev-vdW-DF2": -0.97, "HSE06": -0.96}, {"member": "6.2 per nm², or 4/3 for each (1×1) cell of the unreconstructed face", "note": "The added atoms lie on the surface, and break none of its back bonds. Still whole: 2 of the 8 HF. Formed, and still on the surface: 6 H₂O.", "r²SCAN+rVV10": -1.02, "RPBE": -0.67, "rev-vdW-DF2": -0.9, "HSE06": -0.87}], "agreement": {"margin": 0.03, "all methods": {"on_each_member's_sign": {"agree": 5, "disagree": 0}, "on_each_pair's_order": {"agree": 7, "disagree": 0, "too_close_to_tell": 3}}, "RPBE against r²SCAN+rVV10": {"on_each_member's_sign": {"agree": 5, "disagree": 0}, "on_each_pair's_order": {"agree": 9, "disagree": 0, "too_close_to_tell": 1}, "mean_difference": 0.344, "mean_absolute_difference_as_percent_of_the_mean_size": 33.5, "mean_absolute_difference_in_changes_between_members_as_percent_of_their_mean_size": 18.9}, "rev-vdW-DF2 against r²SCAN+rVV10": {"on_each_member's_sign": {"agree": 5, "disagree": 0}, "on_each_pair's_order": {"agree": 8, "disagree": 0, "too_close_to_tell": 2}, "mean_difference": 0.136, "mean_absolute_difference_as_percent_of_the_mean_size": 13.3, "mean_absolute_difference_in_changes_between_members_as_percent_of_their_mean_size": 18.9}, "HSE06 against r²SCAN+rVV10": {"on_each_member's_sign": {"agree": 5, "disagree": 0}, "on_each_pair's_order": {"agree": 8, "disagree": 0, "too_close_to_tell": 2}, "mean_difference": 0.136, "mean_absolute_difference_as_percent_of_the_mean_size": 13.3, "mean_absolute_difference_in_changes_between_members_as_percent_of_their_mean_size": 18.9}}}, {"quantity": "the rise of the vacuum level over the slab's inside, in eV", "methods_and_checks": ["r²SCAN+rVV10, on the lowest structures that a search on learned potentials and DFT's relaxations found. A mean or a change counts from the starting surface. RPBE, rev-vdW-DF2 and HSE06 are single points on the r²SCAN+rVV10 structures and lattice, and of those only rev-vdW-DF2 has dispersion. The cell keeps the untreated lattice, so a modified layer can be strained. Energies have no zero-point, thermal or spin–orbit terms, and none is a barrier. These values haven't been checked against measurements."], "members": [{"member": "0.8 per nm², or 1/6 for each (1×1) cell of the unreconstructed face", "r²SCAN+rVV10": 0.09, "RPBE": 0.09, "rev-vdW-DF2": 0.1, "HSE06": 0.1}, {"member": "1.6 per nm², or 1/3 for each (1×1) cell of the unreconstructed face", "r²SCAN+rVV10": -0.08, "RPBE": -0.08, "rev-vdW-DF2": -0.08, "HSE06": -0.07}, {"member": "3.1 per nm², or 2/3 for each (1×1) cell of the unreconstructed face", "r²SCAN+rVV10": -0.09, "RPBE": -0.08, "rev-vdW-DF2": -0.09, "HSE06": -0.06}, {"member": "4.7 per nm², or 1 for each (1×1) cell of the unreconstructed face", "r²SCAN+rVV10": -0.14, "RPBE": -0.13, "rev-vdW-DF2": -0.14, "HSE06": -0.1}, {"member": "6.2 per nm², or 4/3 for each (1×1) cell of the unreconstructed face", "r²SCAN+rVV10": 0.37, "RPBE": 0.36, "rev-vdW-DF2": 0.37, "HSE06": 0.42}], "agreement": {"margin": 0.03, "all methods": {"on_each_member's_sign": {"agree": 5, "disagree": 0}, "on_each_pair's_order": {"agree": 8, "disagree": 0, "too_close_to_tell": 2}}, "RPBE against r²SCAN+rVV10": {"on_each_member's_sign": {"agree": 5, "disagree": 0}, "on_each_pair's_order": {"agree": 9, "disagree": 0, "too_close_to_tell": 1}, "mean_difference": 0.002, "mean_absolute_difference_as_percent_of_the_mean_size": 3.9, "mean_absolute_difference_in_changes_between_members_as_percent_of_their_mean_size": 4.2}, "rev-vdW-DF2 against r²SCAN+rVV10": {"on_each_member's_sign": {"agree": 5, "disagree": 0}, "on_each_pair's_order": {"agree": 9, "disagree": 0, "too_close_to_tell": 1}, "mean_difference": 0.002, "mean_absolute_difference_as_percent_of_the_mean_size": 1.3, "mean_absolute_difference_in_changes_between_members_as_percent_of_their_mean_size": 1.7}, "HSE06 against r²SCAN+rVV10": {"on_each_member's_sign": {"agree": 5, "disagree": 0}, "on_each_pair's_order": {"agree": 8, "disagree": 0, "too_close_to_tell": 2}, "mean_difference": 0.028, "mean_absolute_difference_as_percent_of_the_mean_size": 18.2, "mean_absolute_difference_in_changes_between_members_as_percent_of_their_mean_size": 9.2}}}, {"quantity": "the energy to take off H₂O(g), in eV", "methods_and_checks": ["r²SCAN+rVV10. Each value is one local removal from the lowest structure that a search found, with ligands from within 5 Å. What stays behind was only relaxed, so a value is an upper bound, and can jump by several eV between members with the atom that was within reach and how well its hole heals. All the methods share those structures, so their agreement doesn't make such a jump a trend in etching. None has been checked against a measurement. RPBE, rev-vdW-DF2 and HSE06 are single points on the r²SCAN+rVV10 structures and lattice, and of those only rev-vdW-DF2 has dispersion. The cell keeps the untreated lattice, so a modified layer can be strained. Energies have no zero-point, thermal or spin–orbit terms, and none is a barrier."], "members": [{"member": "0.8 per nm², or 1/6 for each (1×1) cell of the unreconstructed face", "note": "Bonds cut: none. It had 2 of its 2 ligands already.", "r²SCAN+rVV10": 0.71, "RPBE": 0.27, "rev-vdW-DF2": 0.59, "HSE06": 0.54}, {"member": "1.6 per nm², or 1/3 for each (1×1) cell of the unreconstructed face", "note": "Bonds cut: none. It had 2 of its 2 ligands already.", "r²SCAN+rVV10": 0.82, "RPBE": 0.41, "rev-vdW-DF2": 0.73, "HSE06": 0.69}, {"member": "3.1 per nm², or 2/3 for each (1×1) cell of the unreconstructed face", "note": "Bonds cut: none. It had 2 of its 2 ligands already.", "r²SCAN+rVV10": 0.86, "RPBE": 0.42, "rev-vdW-DF2": 0.77, "HSE06": 0.69}, {"member": "4.7 per nm², or 1 for each (1×1) cell of the unreconstructed face", "note": "Bonds cut: none. It had 2 of its 2 ligands already.", "r²SCAN+rVV10": 0.96, "RPBE": 0.61, "rev-vdW-DF2": 0.91, "HSE06": 0.78}, {"member": "6.2 per nm², or 4/3 for each (1×1) cell of the unreconstructed face", "note": "Bonds cut: 1 O–H. It had 2 of its 2 ligands already.", "r²SCAN+rVV10": 0.86, "RPBE": 0.43, "rev-vdW-DF2": 0.78, "HSE06": 0.66}], "agreement": {"margin": 0.03, "all methods": {"on_each_member's_sign": {"agree": 5, "disagree": 0}, "on_each_pair's_order": {"agree": 7, "disagree": 0, "too_close_to_tell": 3}}, "RPBE against r²SCAN+rVV10": {"on_each_member's_sign": {"agree": 5, "disagree": 0}, "on_each_pair's_order": {"agree": 7, "disagree": 0, "too_close_to_tell": 3}, "mean_difference": -0.414, "mean_absolute_difference_as_percent_of_the_mean_size": 49.2, "mean_absolute_difference_in_changes_between_members_as_percent_of_their_mean_size": 38.9}, "rev-vdW-DF2 against r²SCAN+rVV10": {"on_each_member's_sign": {"agree": 5, "disagree": 0}, "on_each_pair's_order": {"agree": 9, "disagree": 0, "too_close_to_tell": 1}, "mean_difference": -0.086, "mean_absolute_difference_as_percent_of_the_mean_size": 10.2, "mean_absolute_difference_in_changes_between_members_as_percent_of_their_mean_size": 27.8}, "HSE06 against r²SCAN+rVV10": {"on_each_member's_sign": {"agree": 5, "disagree": 0}, "on_each_pair's_order": {"agree": 7, "disagree": 0, "too_close_to_tell": 3}, "mean_difference": -0.17, "mean_absolute_difference_as_percent_of_the_mean_size": 20.2, "mean_absolute_difference_in_changes_between_members_as_percent_of_their_mean_size": 27.8}}}]}